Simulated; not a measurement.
{"material": "I4/m Nb₅Se₄(110) on R3m MoS₂(0001)", "family": "metals on semiconductors and insulators", "design": {"substrate": "MoS2 R3m", "film": "Nb5Se4", "fit": 1}, "method": "One abrupt interface between two stoichiometric slabs in vacuum, at 0 K, with the film strained to the substrate. Indices are on the axes of each space group's standard setting. Each crystal was relaxed beforehand in r²SCAN+rVV10 in VASP. The learned potential PET-MAD ranked its faces and endings, and with D3 chose the arrangement, and but for magnetic metals and some other magnets set the film's thinning and inner displacements and each slab's far face, which DFT holds as they are. r²SCAN+rVV10 in our DFT code (PAW, 480 eV, dipole correction) relaxed up to 6 Å on each side of the interface, and the same atoms of each slab alone, for up to three pairs of endings. The values are those of the pair with the highest work of separation less the cost of its two cuts, which is the potential's less what the bare slabs gain in DFT. Band edges are those of the unstrained bulk crystals in HSE06, plus any spin–orbit shift from r²SCAN in VASP, lined up by the atoms' potentials in each slab's middle, and followed to the interface along any field there.", "check_against_measurements": {"summary": "The barriers were compared with published measurements on 249 pairs, whatever face was measured and with a pair's two barriers related by its measured gap, and were 0.45 eV off for electrons and 0.53 for holes (root mean square), with the largest misses on wide gaps. Their differences between two substrates under one metal beat predicting none, though for electrons only narrowly without the gaps of over 5 eV, but those between two metals on one substrate didn't: they were 0.44 eV off against 0.38, though 70% of those measured at 0.2 eV or more had the right sign. The works were compared with those of 62 pairs, mostly from liquid drops on ceramics or glass and then raised by 28% (the median by which the solid metals' calculated surface energies exceed their liquids' measured surface tensions), and were 0.76 J/m² too high on average, most of all on nitrides, SiC and diamond, and their differences were worse than predicting none (1.04 against 0.54 J/m²). The dipole is unchecked. Where two metals' barriers were calculated to differ by 0.65 eV or more, the measured difference was typically a third of that, so a ranking of metals is the calculation's, and may not hold in real contacts. The 25 electron barriers that were calculated at 0.6 eV or less, with 1.5 eV or more for holes, were 0.5 eV too low on average. About a fifth of the library was added after this comparison: most of its magnets, ordered alloys and semimetals, every crystal of over 24 atoms, and those with Pr, Nd or a noble gas. Eleven electron barriers with those metals, seven of them Cr's, were then 0.77 eV off, or 0.43 without Cr on BN, which was 2.2 eV too low. Three more were stopped unfinished.", "properties": {"electron barrier": {"bar": "missed, with an error in a change of substrate of 0.63 eV, against a bar of 0.40 and 1.31 for predicting no change", "least_change_taken_as_resolved": "0.65 eV"}, "hole barrier": {"bar": "missed, with an error in a change of substrate of 0.80 eV, against a bar of 0.40 and 1.71 for predicting no change", "least_change_taken_as_resolved": "0.8 eV"}}, "failed": {"a barrier's change between two metals on one substrate": "an error of 0.44 eV, against a bar of 0.40 and 0.38 for predicting no change", "work of separation": "an error in a change of 1.04 J/m², against a bar of 0.45 and 0.54 for predicting no change"}}, "known_limit": "Against measurements of liquid metals on crystals with a gap, this method's works of separation did worse than predicting no change. They are those of ideal, clean faces, and can be many times the measured ones, above all on diamond, SiC and nitrides. Our DFT code often warns that a k-mesh, which is shifted off Γ, lacks the crystal's symmetry. For 107 bulk crystals with that warning, the HSE06 gaps were within 0.1 eV of VASP's. Its effect on the slabs is untested.", "warnings": ["Nothing tests how far the two crystals would react in time, or whether this interface could be grown. Other faces, endings or oxygen contents can give very different values."], "substrate": {"formula": "MoS2", "space_group": "R3m", "lattice_lengths_A": [3.178, 3.178, 18.608], "face": "(0001)", "cells_in_the_ending": 1, "outer_planes_before_relaxing": "S, Mo at 1.6 Å", "on_the_relaxed_bare_face": "each element's outermost atom lies at a depth of 0.0 Å for S and 1.6 Å for Mo", "hse06_gap_eV": 1.41, "r2scan_rvv10_gap_without_spin_orbit_coupling_eV": 1.02, "spin_orbit_coupling_included": true, "bare_ionisation_energy_eV": 5.74, "bare_electron_affinity_eV": 4.33}, "film": {"formula": "Nb5Se4", "space_group": "I4/m", "lattice_lengths_A": [9.904, 9.904, 3.444], "face": "(110)", "cells_in_the_ending": 1, "outer_planes_before_relaxing": "NbSe, Se at 0.8 Å, Nb at 1.9 Å, Nb at 2.4 Å", "on_the_relaxed_bare_face": "each element's outermost atom lies at a depth of 0.0 Å for Se and 0.5 Å for Nb", "note": "The lattice lengths are the unstrained crystal's, and the bare levels the strained film's.", "bare_work_function_eV": 3.78}, "fit": "4 cells of Nb₅Se₄(110) on 11 of MoS₂(0001), with [1-13] along [41-50], in 96.2 Å² and 204 atoms; the film is strained by +3.2% and −3.4% in the plane and +0.1% along its normal", "values": {"electron_barrier_eV": 0.33, "hole_barrier_eV": 1.08, "work_of_separation_J_per_m2": 0.48, "shortest_distance_across_A": 2.95, "interface_dipole_eV": -0.87}, "standard_errors": {}, "definitions": {"electron_barrier_eV": "The substrate's conduction edge less the Fermi level.", "hole_barrier_eV": "The Fermi level less the substrate's valence edge.", "work_of_separation_J_per_m2": "The energy to part the interface into two relaxed slabs, with the film still strained.", "shortest_distance_across_A": "The shortest distance between an atom of the substrate and one of the film.", "interface_dipole_eV": "How far joining raises the film's levels against the substrate's, from where a common vacuum level puts them."}, "search": ["the learned potential PET-MAD, with D3's dispersion, relaxed 32 placings, and has a work of separation of 0.65 J/m² for this one", "MoS₂ ends, before relaxing and in one cell of its face, in S, Mo at 1.6 Å", "Nb₅Se₄ ends, before relaxing and in one cell of its face, in NbSe, Se at 0.8 Å, Nb at 1.9 Å, Nb at 2.4 Å"], "other_endings": [], "bonding": "shortest distance across 2.95 Å (Nb–S, the film's atom first); contacts within 1.17 times their covalent radii and 0.7 Å of both atoms' shortest: Nb–S 1.0 per nm² at 2.95 Å", "structure": {"cell_A": [[-1.589, 8.256, 0.0], [-11.121, -2.752, 0.0], [0.0, 0.0, 50.4]], "symbols": "S Mo S S Mo S S Mo S S Mo S S Mo S S Mo S S Mo S S Mo S S Mo S S Mo S S Mo S S Mo S S Mo S S Mo S S Mo S S Mo S S Mo S S Mo S S Mo S S Mo S S Mo S S Mo S S Mo S S Mo S S Mo S S Mo S S Mo S S Mo S S Mo S S Mo S S Mo S S Mo S S Mo S S Mo S S Mo S S Mo S S Mo S S Mo S S Mo S S Mo S S Mo S S Mo S S Mo S S Mo S Se Nb Se Nb Nb Nb Se Nb Se Se Nb Se Nb Nb Nb Se Nb Se Se Nb Se Nb Nb Nb Se Nb Se Se Nb Se Nb Nb Nb Se Nb Se Se Nb Se Nb Nb Nb Se Nb Se Se Nb Se Nb Nb Nb Se Nb Se Se Nb Se Nb Nb Nb Se Nb Se Se Nb Se Nb Nb Nb Se Nb Se", "substrate_atoms": 132, "positions_from_the_learned_potential_A": [[-7.95, 0.93, 7.18], [-7.95, 2.76, 8.73], [-7.95, 0.93, 10.29], [-9.53, -0.0, 13.32], [-9.53, 1.83, 14.88], [-9.53, 0.0, 16.43], [-9.53, 1.83, 19.52], [-7.94, 0.92, 21.08], [-9.53, 1.83, 22.63], [-7.94, 0.92, 25.61], [-7.93, 2.74, 27.19], [-7.93, 0.9, 28.73], [-9.53, 3.68, 7.18], [-9.54, 5.51, 8.73], [-9.53, 3.68, 10.29], [-11.12, 2.75, 13.32], [-11.12, 4.59, 14.88], [-11.12, 2.75, 16.43], [-11.12, 4.59, 19.52], [-9.53, 3.67, 21.08], [-11.12, 4.59, 22.63], [-9.53, 3.64, 25.63], [-9.53, 5.48, 27.16], [-9.51, 3.67, 28.76], [-4.77, 0.93, 7.18], [-4.77, 2.76, 8.73], [-4.77, 0.93, 10.29], [-6.36, 0.0, 13.32], [-6.36, 1.83, 14.88], [-6.36, 0.0, 16.43], [-6.36, 1.83, 19.52], [-4.77, 0.92, 21.08], [-6.36, 1.83, 22.63], [-4.73, 0.92, 25.64], [-4.76, 2.74, 27.21], [-4.79, 0.92, 28.76], [-6.36, 3.68, 7.18], [-6.36, 5.51, 8.73], [-6.36, 3.68, 10.29], [-7.94, 2.75, 13.32], [-7.94, 4.59, 14.88], [-7.94, 2.75, 16.43], [-7.94, 4.59, 19.52], [-6.36, 3.67, 21.08], [-7.94, 4.59, 22.63], [-6.34, 3.67, 25.66], [-6.36, 5.5, 27.24], [-6.36, 3.64, 28.77], [-7.95, 6.43, 7.18], [-6.36, 0.01, 8.73], [-7.95, 6.43, 10.29], [-9.53, 5.5, 13.32], [-7.94, -0.92, 14.88], [-9.53, 5.5, 16.43], [-7.94, -0.92, 19.52], [-7.94, 6.42, 21.08], [-7.94, -0.92, 22.63], [-7.92, 6.41, 25.63], [-6.35, 0.01, 27.16], [-7.99, 6.47, 28.7], [-1.59, 0.93, 7.18], [-1.59, 2.76, 8.73], [-1.59, 0.93, 10.29], [-3.18, 0.0, 13.32], [-3.18, 1.83, 14.88], [-3.18, 0.0, 16.43], [-3.18, 1.83, 19.52], [-1.59, 0.92, 21.08], [-3.18, 1.83, 22.63], [-1.59, 0.89, 25.67], [-1.55, 2.73, 27.23], [-1.57, 0.89, 28.78], [-3.18, 3.68, 7.18], [-3.18, 5.51, 8.73], [-3.18, 3.68, 10.29], [-4.77, 2.75, 13.32], [-4.77, 4.59, 14.88], [-4.77, 2.75, 16.43], [-4.77, 4.59, 19.52], [-3.18, 3.67, 21.08], [-4.77, 4.59, 22.63], [-3.16, 3.67, 25.68], [-3.18, 5.49, 27.27], [-3.14, 3.63, 28.76], [-4.77, 6.43, 7.18], [-3.18, 0.01, 8.73], [-4.77, 6.43, 10.29], [-6.36, 5.5, 13.32], [-4.77, -0.92, 14.88], [-6.36, 5.5, 16.43], [-4.77, -0.92, 19.52], [-4.77, 6.42, 21.08], [-4.77, -0.92, 22.63], [-4.76, 6.41, 25.7], [-3.18, -0.01, 27.24], [-4.8, 6.43, 28.86], [-9.53, -1.83, 7.18], [-9.54, 0.01, 8.73], [-9.53, -1.82, 10.29], [-0.0, 0.0, 13.32], [-11.12, -0.92, 14.88], [-11.12, -2.75, 16.43], [-11.12, -0.92, 19.52], [-9.53, -1.83, 21.08], [-11.12, -0.92, 22.63], [-9.55, -1.87, 25.62], [-9.51, -0.02, 27.17], [-9.54, -1.88, 28.67], [-11.12, 0.93, 7.18], [-11.12, 2.76, 8.73], [-11.12, 0.93, 10.29], [-1.59, 2.75, 13.32], [-1.59, 4.59, 14.88], [-1.59, 2.75, 16.43], [-1.59, 4.59, 19.52], [-11.12, 0.92, 21.08], [-1.59, 4.59, 22.63], [-11.12, 0.91, 25.64], [-11.1, 2.73, 27.22], [-11.03, 0.9, 28.77], [-1.59, 6.43, 7.18], [-0.0, 0.01, 8.73], [-1.59, 6.43, 10.29], [-3.18, 5.5, 13.32], [-3.18, 7.34, 14.88], [-3.18, 5.5, 16.43], [-3.18, 7.34, 19.52], [-1.59, 6.42, 21.08], [-3.18, 7.34, 22.63], [-1.6, 6.37, 25.68], [-1.61, 8.21, 27.2], [-1.56, 6.37, 28.82], [-1.53, 6.16, 43.22], [-8.71, -0.45, 42.78], [-11.1, -1.52, 42.48], [-2.76, 7.52, 41.26], [-10.09, 0.69, 40.79], [-9.47, -2.05, 40.39], [-12.28, 4.18, 39.22], [-3.55, 5.88, 38.58], [-10.78, -0.78, 38.45], [-3.07, 6.87, 36.21], [-10.3, 0.21, 36.09], [-9.52, -2.2, 35.46], [-12.33, 4.03, 34.29], [-11.72, 1.29, 33.85], [-11.09, -1.42, 33.44], [-2.76, 7.6, 32.19], [-1.9, 5.19, 31.77], [-9.14, -1.37, 31.56], [-9.47, 2.03, 43.22], [-7.12, 6.43, 42.78], [-9.51, 5.36, 42.48], [-10.7, 3.4, 41.26], [-6.91, -0.68, 40.79], [-7.88, 4.83, 40.39], [-9.1, 2.8, 39.22], [-11.5, 1.75, 38.58], [-9.19, 6.1, 38.45], [-11.02, 2.74, 36.21], [-7.12, -1.16, 36.09], [-7.94, 4.67, 35.46], [-9.13, 2.64, 34.28], [-8.51, -0.04, 33.84], [-9.5, 5.49, 33.43], [-10.67, 3.53, 32.21], [-10.05, 1.08, 31.76], [-7.57, 5.34, 31.56], [-6.3, 0.66, 43.22], [-3.94, 5.06, 42.78], [-6.34, 3.99, 42.48], [-7.53, 2.02, 41.26], [-5.32, 6.2, 40.79], [-4.71, 3.45, 40.39], [-5.93, 1.42, 39.22], [-8.32, 0.38, 38.58], [-6.02, 4.72, 38.45], [-7.84, 1.37, 36.21], [-5.54, 5.72, 36.09], [-4.76, 3.29, 35.49], [-5.97, 1.27, 34.28], [-6.92, 6.78, 33.85], [-6.32, 4.04, 33.46], [-7.54, 2.05, 32.18], [-6.64, -0.39, 31.78], [-4.41, 4.07, 31.56], [-3.12, -0.72, 43.22], [-0.76, 3.68, 42.78], [-3.16, 2.61, 42.48], [-4.35, 0.64, 41.26], [-2.15, 4.82, 40.79], [-1.53, 2.08, 40.39], [-2.75, 0.05, 39.22], [-5.14, -1.0, 38.58], [-2.84, 3.35, 38.45], [-4.66, -0.01, 36.21], [-2.36, 4.34, 36.09], [-1.57, 1.92, 35.47], [-2.77, -0.11, 34.29], [-3.76, 5.45, 33.84], [-3.18, 2.71, 33.46], [-4.31, 0.73, 32.23], [-5.19, 6.56, 31.73], [-1.29, 2.65, 31.57]], "relaxed_positions_A": [[-7.95, 0.93, 7.18], [-7.95, 2.76, 8.73], [-7.95, 0.93, 10.29], [-9.53, 0.0, 13.32], [-9.53, 1.83, 14.88], [-9.53, 0.0, 16.43], [-9.53, 1.83, 19.52], [-7.94, 0.92, 21.08], [-9.53, 1.83, 22.63], [-7.94, 0.91, 25.65], [-7.94, 2.73, 27.23], [-7.94, 0.89, 28.78], [-9.53, 3.68, 7.18], [-9.54, 5.51, 8.73], [-9.53, 3.68, 10.29], [-11.12, 2.75, 13.32], [-11.12, 4.59, 14.88], [-11.12, 2.75, 16.43], [-11.12, 4.59, 19.52], [-9.53, 3.67, 21.08], [-11.12, 4.59, 22.63], [-9.54, 3.63, 25.67], [-9.54, 5.47, 27.2], [-9.51, 3.66, 28.79], [-4.77, 0.93, 7.18], [-4.77, 2.76, 8.73], [-4.77, 0.93, 10.29], [-6.36, 0.0, 13.32], [-6.36, 1.83, 14.88], [-6.36, 0.0, 16.43], [-6.36, 1.83, 19.52], [-4.77, 0.92, 21.08], [-6.36, 1.83, 22.63], [-4.74, 0.91, 25.68], [-4.77, 2.73, 27.25], [-4.8, 0.9, 28.79], [-6.36, 3.68, 7.18], [-6.36, 5.51, 8.73], [-6.36, 3.68, 10.29], [-7.94, 2.75, 13.32], [-7.94, 4.59, 14.88], [-7.94, 2.75, 16.43], [-7.94, 4.59, 19.52], [-6.36, 3.67, 21.08], [-7.94, 4.59, 22.63], [-6.34, 3.67, 25.69], [-6.37, 5.49, 27.26], [-6.37, 3.64, 28.8], [-7.95, 6.43, 7.18], [-6.36, 0.01, 8.73], [-7.95, 6.43, 10.29], [-9.53, 5.5, 13.32], [-7.94, -0.92, 14.88], [-9.53, 5.5, 16.43], [-7.94, -0.92, 19.52], [-7.94, 6.42, 21.08], [-7.94, -0.92, 22.63], [-7.93, 6.4, 25.66], [-6.35, -0.0, 27.19], [-7.98, 6.45, 28.75], [-1.59, 0.93, 7.18], [-1.59, 2.76, 8.73], [-1.59, 0.93, 10.29], [-3.18, 0.0, 13.32], [-3.18, 1.83, 14.88], [-3.18, 0.0, 16.43], [-3.18, 1.83, 19.52], [-1.59, 0.92, 21.08], [-3.18, 1.83, 22.63], [-1.59, 0.89, 25.71], [-1.56, 2.72, 27.27], [-1.58, 0.89, 28.82], [-3.18, 3.68, 7.18], [-3.18, 5.51, 8.73], [-3.18, 3.68, 10.29], [-4.77, 2.75, 13.32], [-4.77, 4.59, 14.88], [-4.77, 2.75, 16.43], [-4.77, 4.59, 19.52], [-3.18, 3.67, 21.08], [-4.77, 4.59, 22.63], [-3.16, 3.66, 25.73], [-3.19, 5.48, 27.31], [-3.16, 3.61, 28.8], [-4.77, 6.43, 7.18], [-3.18, 0.01, 8.73], [-4.77, 6.43, 10.29], [-6.36, 5.5, 13.32], [-4.77, -0.92, 14.88], [-6.36, 5.5, 16.43], [-4.77, -0.92, 19.52], [-4.77, 6.42, 21.08], [-4.77, -0.92, 22.63], [-4.76, 6.4, 25.75], [-3.18, -0.01, 27.28], [-4.82, 6.43, 28.9], [-9.53, -1.83, 7.18], [-9.54, 0.01, 8.73], [-9.53, -1.82, 10.29], [0.0, 0.0, 13.32], [-11.12, -0.92, 14.88], [-11.12, -2.75, 16.43], [-11.12, -0.92, 19.52], [-9.53, -1.83, 21.08], [-11.12, -0.92, 22.63], [-9.56, -1.88, 25.66], [-9.52, -0.03, 27.21], [-9.53, -1.88, 28.73], [-11.12, 0.93, 7.18], [-11.12, 2.76, 8.73], [-11.12, 0.93, 10.29], [-1.59, 2.75, 13.32], [-1.59, 4.59, 14.88], [-1.59, 2.75, 16.43], [-1.59, 4.59, 19.52], [-11.12, 0.92, 21.08], [-1.59, 4.59, 22.63], [-11.12, 0.9, 25.7], [-11.11, 2.73, 27.26], [-11.04, 0.9, 28.83], [-1.59, 6.43, 7.18], [-0.0, 0.01, 8.73], [-1.59, 6.43, 10.29], [-3.18, 5.5, 13.32], [-3.18, 7.34, 14.88], [-3.18, 5.5, 16.43], [-3.18, 7.34, 19.52], [-1.59, 6.42, 21.08], [-3.18, 7.34, 22.63], [-1.61, 6.37, 25.73], [-1.6, 8.21, 27.26], [-1.58, 6.36, 28.87], [-1.53, 6.18, 43.34], [-8.71, -0.43, 42.9], [-11.1, -1.5, 42.59], [-2.76, 7.54, 41.37], [-10.09, 0.71, 40.91], [-9.47, -2.03, 40.5], [-12.28, 4.19, 39.34], [-3.55, 5.9, 38.7], [-10.78, -0.76, 38.57], [-3.07, 6.89, 36.33], [-10.3, 0.23, 36.2], [-9.52, -2.2, 35.54], [-12.26, 3.97, 34.32], [-11.74, 1.26, 33.99], [-11.02, -1.4, 33.5], [-2.76, 7.6, 32.31], [-1.81, 5.18, 31.88], [-9.09, -1.21, 31.59], [-9.47, 2.05, 43.34], [-7.12, 6.45, 42.9], [-9.51, 5.38, 42.59], [-10.7, 3.41, 41.37], [-6.91, -0.67, 40.91], [-7.88, 4.85, 40.5], [-9.1, 2.82, 39.34], [-11.5, 1.77, 38.7], [-9.19, 6.12, 38.57], [-11.02, 2.76, 36.33], [-7.12, -1.15, 36.2], [-7.97, 4.66, 35.48], [-9.26, 2.64, 34.32], [-8.52, -0.02, 33.97], [-9.54, 5.55, 33.49], [-10.63, 3.64, 32.15], [-10.15, 1.16, 31.84], [-7.59, 5.35, 31.61], [-6.29, 0.67, 43.34], [-3.94, 5.07, 42.9], [-6.33, 4.0, 42.59], [-7.52, 2.04, 41.37], [-5.32, 6.21, 40.91], [-4.7, 3.47, 40.5], [-5.92, 1.44, 39.34], [-8.32, 0.39, 38.7], [-6.01, 4.74, 38.57], [-7.84, 1.39, 36.33], [-5.53, 5.73, 36.2], [-4.76, 3.3, 35.56], [-5.91, 1.22, 34.33], [-6.96, 6.76, 33.99], [-6.25, 4.09, 33.51], [-7.53, 2.06, 32.3], [-6.54, -0.38, 31.88], [-4.36, 4.2, 31.59], [-3.12, -0.7, 43.34], [-0.76, 3.7, 42.9], [-3.16, 2.63, 42.59], [-4.35, 0.66, 41.37], [-2.14, 4.84, 40.91], [-1.53, 2.09, 40.5], [-2.75, 0.06, 39.34], [-5.14, -0.98, 38.7], [-2.84, 3.36, 38.57], [-4.66, 0.01, 36.33], [-2.36, 4.36, 36.2], [-1.6, 1.9, 35.49], [-2.88, -0.12, 34.36], [-3.76, 5.47, 33.96], [-3.2, 2.77, 33.51], [-4.25, 0.82, 32.2], [-5.29, 6.61, 31.81], [-1.3, 2.65, 31.61]], "largest_force_eV_per_A": 0.078}, "run_times": ["structure search with the learned potential PET-MAD and D3 (204 atoms): 321 s on 16 vCPUs (AMD EPYC).", "r²SCAN+rVV10 potentials and edges of a bulk crystal in our DFT code (3 atoms): 9 s on 16 vCPUs (AMD EPYC).", "HSE06 band edges of a bulk crystal in our DFT code (3 atoms): 17 s on 16 vCPUs (AMD EPYC).", "r²SCAN+rVV10 relaxation of a slab in our DFT code, 3 runs (72 to 204 atoms): 59 to 931 s each on 16 vCPUs (Intel Xeon).", "r²SCAN+rVV10 single point of a slab in our DFT code (204 atoms): 267 s on 60 vCPUs (Intel Xeon).", "r²SCAN+rVV10 single point of a slab in our DFT code, 2 runs (72 to 132 atoms): 140 to 188 s each on 16 vCPUs (AMD EPYC, Intel Xeon)."]}